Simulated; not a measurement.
{"property": "segregation of a dopant, solute or vacancy to a planar fault", "host": "SiC", "host_structure": "4H", "fault": "stacking fault (4,1) on (0 0 0 1)", "guest": "interstitial He, neutral", "series": ["Interstitials at the stacking fault (4,1) on (0 0 0 1) in 4H-SiC"], "definition": "A segregation energy is that of the cell with the guest at a site, less that with it at the reference, 11.2 Å from the fault's middle. A negative one means that the fault binds the guest. The fault's numbers are Zhdanov's, counted towards the Si face. The record is for this charge alone, which needn't be the stable one.", "method": "r²SCAN in VASP 6.6.1, with plane waves and PAW, in a fixed periodic cell of 216 sites, in which the faults lie 23 Å apart and the guest 10.7 Å from its images. The learned potential PET-MAD, which knows no charge, relaxed 37 starts, in the empty spheres and bonds near the fault and far from it. r²SCAN relaxed every atom from 10 starts, among them the potential's lowest forms, shaken and without symmetry. It took the PAW files C, Si and He, and our own optimiser moved the atoms. Any Bader charges are critic2's, on VASP's grid, and any moments are within the PAW spheres. The plane waves had a cutoff of 520 eV, with Gaussian smearing of 0.01 eV, and energies are taken to zero width. The k-mesh was 2×2×1, shifted off Γ. Each final structure was run with and without spin, unless it had closed shells and a gap of over 0.4 eV, and the lower state kept. HSE06 and PBEsol repeated the main sites as single points on r²SCAN's structures, at 520 and 520 eV. The structures were scaled by 1.001 for PBEsol, which brings the pure host to that functional's own volume. HSE06 began from r²SCAN's spin, at the one k-point (¼, ¼, ¼) and with a coarser grid for the orbitals, and its energies add r²SCAN's change from those to its own mesh and grid. There is no spin–orbit coupling, and no vibration or temperature. Neighbours are listed out to 2.30 Å, or to 1.22 times the nearest one's distance if that is more. The clean fault's and the perfect crystal's values are from smaller cells, with their own meshes and cutoffs.", "known_errors": "No segregation energy has been checked against a measurement. Wider or longer cells moved ten guests' energies by 0.003 eV (3%) on average, and at most by 0.019. A search with about three times the starts, and harder shakes, changed one of 32 cases drawn at random by over 0.01 eV: an interstitial H, by 0.08. None of those guests had a lone pair. Any checks and tests that are quoted were made in another program, our DFT code, on like cells. On 33 cases in semiconductors, the two programs' segregation energies differed on average by 0.005 eV (2%) in r²SCAN and 0.004 (2%) in HSE06, and at most by 0.04 of 1.5 eV.", "segregation_energy_on_the_lowest_site_found_near_the_fault's_middle_eV": {"r2SCAN": -0.009, "HSE06": -0.009, "PBEsol": -0.009}, "agreement": "Every method is within 0.01 of zero.", "sites": [{"height_ang": 0.94, "segregation_energy_eV": {"r2SCAN": 0.575, "HSE06": 0.567, "PBEsol": 0.538}, "r2SCAN": {"neighbours_ang": "4 Si at 1.944, 6 C at 2.193", "bader_charge_e": -0.1, "gap_on_a_mesh_that_misses_the_band_edges_eV": 2.52}}, {"height_ang": -0.95, "segregation_energy_eV": {"r2SCAN": 1.098}, "r2SCAN": {"neighbours_ang": "4 C at 1.935, 6 Si at 2.208", "bader_charge_e": -0.1, "gap_on_a_mesh_that_misses_the_band_edges_eV": 2.52}}, {"height_ang": 1.56, "segregation_energy_eV": {"r2SCAN": 1.093}, "r2SCAN": {"neighbours_ang": "4 C at 1.934, 6 Si at 2.210", "bader_charge_e": -0.1, "gap_on_a_mesh_that_misses_the_band_edges_eV": 2.53}}, {"height_ang": -1.57, "segregation_energy_eV": {"r2SCAN": 0.578}, "r2SCAN": {"neighbours_ang": "1 Si at 1.938, 3 Si at 1.944, 4 C at 2.192, 2 C at 2.196", "bader_charge_e": -0.1, "gap_on_a_mesh_that_misses_the_band_edges_eV": 2.52}}, {"height_ang": 3.66, "segregation_energy_eV": {"r2SCAN": -0.009, "HSE06": -0.009, "PBEsol": -0.009}, "r2SCAN": {"neighbours_ang": "3 Si at 2.010, 3 C at 2.095, 3 C at 2.311", "bader_charge_e": -0.1, "gap_on_a_mesh_that_misses_the_band_edges_eV": 2.52}}, {"height_ang": 8.5, "segregation_energy_eV": {"r2SCAN": 0.592}, "r2SCAN": {"neighbours_ang": "4 Si at 1.943, 3 C at 2.190, 3 C at 2.195", "bader_charge_e": -0.1, "gap_on_a_mesh_that_misses_the_band_edges_eV": 2.53}}, {"height_ang": -9.12, "segregation_energy_eV": {"r2SCAN": 0.596}, "r2SCAN": {"neighbours_ang": "4 Si at 1.943, 5 C at 2.192, 1 C at 2.195", "bader_charge_e": -0.1, "gap_on_a_mesh_that_misses_the_band_edges_eV": 2.53}}, {"height_ang": 11.22, "role": "the reference", "stands_at_eV": 0.0, "r2SCAN": {"neighbours_ang": "3 Si at 2.010, 3 C at 2.095, 3 C at 2.311", "bader_charge_e": -0.1, "gap_on_a_mesh_that_misses_the_band_edges_eV": 2.53}}], "relaxation_volume_at_the_reference_from_the_cell's_pressure_r2SCAN_ang3": 3.4, "clean_fault_r2SCAN": {"energy_mJ_per_m2": 15.2, "expansion_along_the_normal_ang": -0.001, "volume_for_each_site_ang3": 10.31}, "perfect_crystal_r2SCAN": {"space_group": "P6_3mc (186)", "unstrained_cell_to_which_the_indices_refer": {"a_ang": 3.076, "b_ang": 3.076, "c_ang": 10.071, "alpha": 90.0, "beta": 90.0, "gamma": 120.0}, "bulk_modulus_at_fixed_shape_and_sites_GPa": 228, "unstrained_gap_on_its_own_denser_mesh_eV": 2.61}, "structures_r2SCAN": {"about": "The atoms are those nearest the guest, in Å from it, with z along the fault's normal.", "cell_ang": [[9.228, -5.328, 0.0], [0.0, 10.655, 0.0], [0.0, 0.0, 22.658]], "at_a_height_of_3.66_ang": ["He 0.000 0.000 0.000", "Si 0.000 1.819 -0.853", "Si -1.576 -0.911 -0.853", "Si 1.576 -0.911 -0.853", "C 0.000 1.804 1.063", "C -1.563 -0.904 1.063", "C 1.563 -0.904 1.064", "C -1.544 0.890 -1.471", "C 1.544 0.890 -1.471", "C 0.000 -1.784 -1.471", "Si -1.548 0.893 1.692", "Si 1.549 0.893 1.692", "Si 0.000 -1.789 1.692"], "at_the_reference": ["He 0.000 0.000 0.000", "Si -1.576 -0.911 -0.853", "Si 0.000 1.820 -0.853", "Si 1.577 -0.911 -0.854", "C -1.563 -0.903 1.064", "C 0.000 1.804 1.064", "C 1.563 -0.903 1.064", "C 1.544 0.891 -1.471", "C -1.544 0.891 -1.472", "C 0.000 -1.783 -1.472", "Si -1.548 0.894 1.687", "Si 0.000 -1.789 1.687", "Si 1.549 0.894 1.687"]}, "run_times": ["r²SCAN relaxation of the perfect crystal, in VASP (8 atoms): 614 s on 16 vCPUs (AMD EPYC).", "r²SCAN relaxation of a fault, with single points of it and of the perfect crystal, in VASP (18 atoms): 239 s on 32 vCPUs (AMD EPYC).", "a search of a guest's sites and forms on the learned potential PET-MAD (216 atoms): 220 s on 16 vCPUs (AMD EPYC).", "r²SCAN runs of the wide cell without a guest, in VASP, 2 runs (216 atoms): 570 to 3,154 s each on 32 vCPUs (AMD EPYC).", "r²SCAN relaxation and single point of a guest at one site, in VASP, 10 runs (217 atoms): 1,837 to 3,623 s each on 32 vCPUs (AMD EPYC, Intel Xeon).", "HSE06 single points on r²SCAN's structures, in VASP, 3 runs (217 atoms): 1,050 to 1,466 s each on 32 vCPUs (AMD EPYC).", "PBEsol search for the perfect crystal's volume, in VASP (8 atoms): 41 s on 16 vCPUs (AMD EPYC).", "PBEsol single points on r²SCAN's structures, in VASP, 3 runs (217 atoms): 146 to 273 s each on 32 vCPUs (AMD EPYC, Intel Xeon)."]}